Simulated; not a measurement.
{"reaction": "Hf(CH3)2Cp2 + Si(NH2)4 → Hf(NHSi(NH2)3)(CH3)Cp2 + CH4", "site": "Si(NH2)4 stands for an amino group. The surface is silicon nitride.", "what": "Exchange. It breaks Hf–C and H–N, and makes Hf–N and H–C.", "abbreviations": {"Cp": "cyclopentadienyl, C5H5"}, "about": "In area-selective deposition, unwanted growth often starts at a few sites or flaws of the surface that should stay bare. This is one first reaction at such a site, of a precursor, a fragment of one, an inhibitor, a co-reactant or a by-product. The second reactant is a small molecule that stands for one site of a surface, and its other groups only cap the bonds that would go on into the solid. It's free in the gas, so it lacks the solid's stiffness, crowding and neighbouring sites, and a cap that bends round and binds can set a value or a trend. Each molecule is taken as a monomer, though some dimerise, as many of Al's do. The entropies and rates are those of two free molecules, so they don't give a chance of sticking to a surface. The reaction was listed by rule, so the same pair may react faster in another way, and its molecules may never have been made. A complex may be held by a cap, and needn't be the lowest. Formulas show which atoms were joined at the start, and no multiple bonds.", "method": {"program": "PySCF 2.15.1, in Gaussian basis sets with density fitting. Elements beyond Kr have scalar-relativistic core potentials, and lighter ones no relativity.", "search": "The learned potential OrbMol-v2 searched each molecule's shapes, conformers and spins. It sought the path from random guesses with the bonds half made, and by drawing the free molecules together, and followed each saddle down on both sides. Isomers of one complex are taken to interconvert freely.", "structures": "The lowest few forms of each molecule and the lowest path's saddles were relaxed in ωB97X-D3(BJ), in def2-TZVP with def2-SVP on C and H. So were that path's intermediates, and the reactants' complex and the deepest one where the potential binds them by over 34 kJ/mol, in one whole spin. That functional also gave the harmonic vibrations (by finite differences), the dipoles, the Mayer bond orders and the Hirshfeld charges, whose free atoms are spherical, spin-restricted Hartree–Fock ones.", "energies": "Single points on those structures in def2-TZVPD, with no counterpoise correction. ωB97M-V is the main method, and each molecule has the spin that is lowest in it. Open shells are unrestricted, and so is a singlet saddle, pair's complex or molecule with a partly filled d shell, where ωB97X-D3(BJ) finds that lower. Those states were tested for stability only in that functional, from which the others start. The d⁰ molecules of Cr, Ru and Os were tested too, unless a doubt says otherwise, but are taken as open shells only where all four functionals prefer that by 8 kJ/mol or more, since exact exchange favours it. Other singlet molecules are restricted and untested. r²SCAN has no exact exchange, and usually puts barriers too low. Spin–orbit coupling is left out, but for the levels of free O, OH and halogen atoms, which are from separate first-order PBE0 runs in our DFT code.", "thermal_terms": "Ideal gases at 1 bar, of rigid rotors with unscaled harmonic vibrations, each in one conformer. The entropy of modes under about 100 cm⁻¹ is damped by Grimme's formula. All the methods share these terms.", "rates": "Transition-state theory from the free reactants over each saddle, with Eckart's tunnelling. That is in series with their meeting, as hard spheres 5 Å across, and with the products' parting, by detailed balance with such a meeting (or for a single product, with its falling apart at kT/h). They're forward rates, in the limit of high pressure, with any complex in a steady state. An error of 10 kJ/mol changes one eightfold at 300 °C. The shared entropies' error can be tenfold too, and isn't in the spread."}, "known_errors": ["Against measurements on small molecules, ωB97M-V missed three of our five marks. Its reaction enthalpies are off by 7 kJ/mol on average (8%) in 27 cases with no transition metal, which passed, and by 20 (24%) in 14 with one, which missed. Its 16 rates of abstraction are off threefold on average, which passed. Its 12 other rates are off twentyfold, and their changes between like cases by 106%, which missed. The worst are its only two of transition metals: Ti(NMe2)4 with NH3 is ten million times too slow, for no known reason, and Fe(CO)4 with H2, which changes spin, 20,000 times too fast. Its 20 activation energies are off by 7 kJ/mol (42%), which missed. In that order CCSD(T), which lacks that Ti case, is off by 6%, 16%, elevenfold, eightfold and 21%. Four more cases have no calculated rate. Nearly all the rates are of silanes and germanes, and none is of Mo, W, Ru, Rh or Ir, nor of an exchange between centres, a silylation, an addition to an oxo or a transfer of O.", "In 47 random cases with a rate, most of them small, a separate search from other random starts gave one over ten times higher in 1 (2%), by 300,000 times, and over ten times lower in 2.", "DFT refines only the potential's lowest saddle for a stage, unless that fails. ", "No site's model was checked against a measurement on a surface. So a small difference between two sites may be chance."], "molecules": {"Hf(CH3)2Cp2": {"spin": "singlet", "reacting_bonds": ["Hf–C 2.25 Å, order 1.07"], "charges_e": ["Hf +0.53"], "dipole_D": 1.9, "symmetry_number": 2}, "Si(NH2)4": {"spin": "singlet", "reacting_bonds": ["H–N 1.01 Å, order 0.95"], "dipole_D": 0.01, "symmetry_number": 4}, "Hf(NHSi(NH2)3)(CH3)Cp2": {"spin": "singlet", "reacting_bonds": ["Hf–N 2.07 Å, order 1.04"], "charges_e": ["Hf +0.56"], "dipole_D": 0.94, "symmetry_number": 1}, "CH4": {"spin": "singlet", "reacting_bonds": ["H–C 1.10 Å, order 1.00"], "dipole_D": 0.0, "symmetry_number": 12}}, "reaction_enthalpy_at_298_K_kJ_mol": {"ωB97M-V": -114.8, "PW6B95-D3(BJ)": -120.5, "PBE0-D3(BJ)": -114.5, "r²SCAN-D4": -116.7, "range": "6.0 kJ/mol, 5% of their mean size", "signs": "agree"}, "of_which_zero_point_kJ_mol": 0.9, "reaction_entropy_at_298_K_J_mol_K": -39.5, "ωB97M-V_reaction_free_energy_at_1_bar_kJ_mol": {"100 °C": -99.3, "200 °C": -94.1, "300 °C": -88.6, "400 °C": -82.8}, "paths": [{"whole_spin": "singlet", "tries": 224, "path": "The lowest found. A lower one may exist.", "stages": [{"saddle_between": "the reactants' complex and the products' complex, by descents on the potential, whose saddle is like this one", "imaginary_mode_cm-1": "1370i", "enthalpy_over_the_free_reactants_at_298_K_kJ_mol": {"ωB97M-V": 62.7, "PW6B95-D3(BJ)": 53.5, "PBE0-D3(BJ)": 52.6, "r²SCAN-D4": 52.4, "range": "10.3 kJ/mol, 19% of their mean size", "signs": "agree"}, "of_which_zero_point_kJ_mol": 1.5, "entropy_at_298_K_J_mol_K": -204.6, "parting": ["Hf–C 2.64 Å, order 0.59", "H–N 1.27 Å, order 0.31"], "forming": ["Hf–N 2.30 Å, order 0.60", "H–C 1.42 Å, order 0.45"], "other_bonds_between_the_two": ["Hf–H 2.14 Å, order 0.21"], "charge_on_the_first_reactants_atoms_e": 0.03, "structure_Å": "Hf 0.00 0.00 0.00; C 0.15 -2.32 1.25; H -0.12 -2.57 2.29; H 1.24 -2.18 1.25; H -0.07 -3.21 0.63; C -1.52 1.60 -0.65; H -1.09 2.43 -1.23; H -2.31 1.15 -1.26; H -2.02 2.05 0.23; C -0.32 -0.29 -2.48; H -1.23 0.09 -2.92; C -0.13 -1.58 -1.94; H -0.87 -2.38 -1.87; C 1.21 -1.66 -1.46; H 1.68 -2.53 -1.00; C 1.83 -0.42 -1.70; H 2.86 -0.16 -1.44; C 0.88 0.44 -2.31; H 1.04 1.48 -2.60; C 0.93 0.31 2.35; H 0.78 -0.48 3.07; C 2.01 0.41 1.43; H 2.84 -0.29 1.35; C 1.83 1.60 0.67; H 2.49 1.97 -0.10; C 0.63 2.21 1.10; H 0.21 3.13 0.70; C 0.07 1.40 2.12; H -0.86 1.61 2.65; N -2.02 -0.83 0.73; H -2.37 -0.12 1.36; H -1.03 -1.54 1.09; Si -3.31 -1.60 -0.11; N -4.71 -1.28 0.86; H -5.61 -1.54 0.51; H -4.66 -1.37 1.86; N -3.81 -1.12 -1.68; H -4.26 -0.22 -1.81; H -3.27 -1.38 -2.48; N -2.77 -3.22 -0.39; H -3.38 -3.84 -0.89; H -2.28 -3.71 0.35"}]}], "rates": {"°C": [100, 200, 300, 400], "log10_rate_constant_cm3_per_molecule_and_s": {"ωB97M-V": [-25.4, -23.7, -22.5, -21.6], "PW6B95-D3(BJ)": [-24.1, -22.6, -21.7, -20.9], "PBE0-D3(BJ)": [-23.9, -22.6, -21.6, -20.9], "r²SCAN-D4": [-23.9, -22.5, -21.6, -20.8], "range": [1.5, 1.2, 0.9, 0.8]}, "ωB97M-V_log10_chance_per_collision": [-15.8, -14.1, -13.0, -12.2], "ωB97M-V_limited_at_300_°C_by": "a saddle", "ωB97M-V_tunnelling_factor_at_the_highest_saddle": [4.2, 2.3, 1.7, 1.5]}, "run_times": ["search over shapes, conformers and spins, with the learned potential OrbMol-v2, 2 runs (29 to 37 atoms): 193 to 426 s each on 16 vCPUs (AMD EPYC).", "ωB97X-D3(BJ) relaxations and vibrations, and single points in four functionals, in PySCF, 2 runs (13 to 29 atoms): 249 to 4,411 s each on 8 vCPUs (AMD EPYC).", "search over shapes, conformers and spins, with the learned potential OrbMol-v2, 2 runs (5 to 13 atoms): 9 to 44 s each on 4 vCPUs (AMD EPYC, Intel Xeon).", "ωB97X-D3(BJ) relaxations and vibrations, and single points in four functionals, in PySCF (37 atoms): 5,457 s on 32 vCPUs (AMD EPYC).", "ωB97X-D3(BJ) relaxations and vibrations, and single points in four functionals, in PySCF (5 atoms): 15 s on 4 vCPUs (AMD EPYC).", "search for a reaction's path, with the learned potential OrbMol-v2, 2 runs (42 atoms): 2,656 to 3,156 s each on 16 vCPUs (AMD EPYC).", "ωB97X-D3(BJ) saddle search and vibrations, and single points in four functionals, in PySCF (42 atoms): 7,850 s on 32 vCPUs (AMD EPYC)."]}